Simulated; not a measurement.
{"formula": "Fr5NbS4Cl2", "space_group": "Amm2", "property": "relaxed structure and formation energy", "method": {"name": "r²SCAN+rVV10", "program": "dft", "known_error": "On compounds with a large volume per atom in our tests, it missed measured formation enthalpies by 0.06 eV per atom and volumes by 1.7% on average."}, "notes": ["A learned potential took the relaxation's first steps, and DFT finished it. No distortion of lower symmetry was looked for, except any that an order of spins or orbitals brings, so the crystal may be unstable against one.", "The values with spin–orbit coupling rest on a further run, with no atom moved. All the others leave it out.", "The hull is built from a list of measured and predicted phases of these elements, in the same method. Most of those were relaxed by a learned potential and then loosely by DFT, which in a few left the potential's cell as it was.", "A label such as Fr1 counts that element's sites, in the structure's order.", "Our list of phases has no other structure of this formula, so none was compared.", "Nearly all the compounds of Fr from which the hull is built are copies of like elements' compounds, so a missing competing phase is likelier than usual.", "Francium has no stable isotope, so this crystal is radioactive.", "The gap in r²SCAN+rVV10 is typically 20 to 30% too narrow, by our tests."], "values": {"formation_energy_eV_per_atom": -1.66, "energy_above_hull_meV_per_atom": 74, "band_gap_eV": 2.93, "gap_is_direct": false, "least_direct_gap_eV": 3.01, "density_g_per_cm3": 4.71, "volume_Å3_per_atom": 41.3, "magnetic_order": "none", "formation_energy_with_spin_orbit_eV_per_atom": -1.662, "band_gap_with_spin_orbit_eV": 2.91, "least_direct_gap_with_spin_orbit_eV": 3.01, "dimensions_of_bonding": 3, "is_polar": true, "nearest_neighbours_Å": {"Nb–S": 2.28, "Fr–S": 3.45, "Fr–Cl": 3.5}, "neighbours": {"Fr1": "4 Cl (2 at 3.50 and 2 at 3.58 Å) and 2 S at 3.51 Å", "Fr2": "4 S at 3.45 to 3.84 Å and 2 Cl at 3.50 and 3.53 Å", "Nb": "4 S (2 at 2.28 and 2 at 2.29 Å) [NbS₄ tetrahedron]", "S1": "1 Nb at 2.29 Å and 5 Fr (1 at 3.51, 2 at 3.72 and 2 at 3.84 Å)", "S2": "1 Nb at 2.28 Å and 4 Fr (2 at 3.45 and 2 at 3.58 Å)", "Cl": "6 Fr (3 at 3.50, 2 at 3.53 and 1 at 3.58 Å)"}, "lowest_mixture_of_other_formulas": [{"formula": "Fr3NbS4", "space_group": "Pnma", "share_of_atoms": 0.667, "formation_energy_eV_per_atom": -1.467, "structure_is_by_analogy": true}, {"formula": "FrCl", "space_group": "Pm-3m", "share_of_atoms": 0.333, "formation_energy_eV_per_atom": -2.266, "structure_is_by_analogy": true}], "energy_above_that_mixture_meV_per_atom": 74}, "structure": {"cell": {"a": 10.5, "b": 11.52, "c": 8.195}, "sites": [["Fr", "2a", 0, 0, 0], ["Fr", "8f", 0.2621, 0.1854, 0.4845], ["Nb", "2b", 0.5, 0, 0.9612], ["S", "4c", 0.3205, 0, 0.1198], ["S", "4e", 0.5, 0.1582, 0.7947], ["Cl", "4d", 0, 0.2387, 0.7366]], "relaxed_in": "r²SCAN+rVV10", "before_relaxation": {"source": "a guess, made by putting other elements into another crystal's structure, with its cell estimated from like compounds, by learned potentials and a fit to DFT's volumes", "space_group": "Amm2", "cell": {"a": 10.448, "b": 12.025, "c": 8.328}, "sites": [["Fr", "2a", 0, 0, 0], ["Fr", "8f", 0.2602, 0.1903, 0.4929], ["Nb", "2b", 0.5, 0, 0.979], ["S", "4c", 0.3175, 0, 0.1394], ["S", "4e", 0.5, 0.1542, 0.8108], ["Cl", "4d", 0, 0.2399, 0.7443]]}}, "notes_on_the_results": {"notes": ["The formation energy is relative to bcc Fr (a calculated form, as the solid has never been made), bcc Nb, orthorhombic S₈ and Cl₂ molecules.", "The relaxed crystal is itself among the listed phases, one built by analogy with a form of Cs₅NbS₄Cl₂.", "No moments survive from a start with parallel spins.", "The band gap is indirect, from the zone-boundary point k = (0, 0.5, 0.5) to the zone-boundary point k = (0.5, 1, 0). The least direct gap lies at the zone-boundary point k = (0.5, 1, 0). Here k is in the reciprocal axes of the conventional cell."]}, "run_times": {"relaxation_and_ground_state": ["The learned potential PET-MAD, first guess at the structure, which DFT may not use (12 atoms): 18 s on 4 vCPUs (AMD EPYC).", "r²SCAN+rVV10 single point, 2 runs (12 atoms): 57 s (16 k-points) and 2.0 min (24 k-points, spin-polarised) on 4 vCPUs (Intel Xeon).", "r²SCAN+rVV10 relaxation, 2 runs (12 atoms): 75 s (96 k-points, 2 steps) and 2.0 min (24 k-points, 8 steps) on 16 vCPUs (Intel Xeon).", "r²SCAN+rVV10 single point with band energies, 2 runs (12 atoms, 24 k-points): 37 s (bands at 46 k-points) and 42 s (bands at 39 k-points) on 16 vCPUs (Intel Xeon).", "r²SCAN+rVV10 single point with band energies (12 atoms, 24 k-points, bands at 7 k-points): 59 s on 4 vCPUs (Intel Xeon).", "r²SCAN+rVV10+SOC single point with band energies (12 atoms, 16 k-points, bands at 12 k-points): 56 s on 16 vCPUs (AMD EPYC).", "Together these used 1.8 vCPU-hours."]}}